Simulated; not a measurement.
{"formula": "NiCm6Si2S14", "space_group": "P3", "property": "orbital make-up of the electronic states", "method": {"name": "r²SCAN, with Löwdin's projections of the states", "program": "our DFT code", "known_error": "In our tests on 61 crystals, our DFT code and VASP agreed within 0.05 eV on a centre and 1 point on a share nine times in ten, but another choice of orbitals often changes a share by 10 to 60% of itself, and typically moves a centre by 0.1 eV, or by 0.3 for an early metal's d and 0.7 for a metal's p."}, "notes": ["Our DFT code projects the states on free atoms' orbitals, made orthogonal by Löwdin's method, and our own script averages over energy, so counts and shares are approximate.", "A shell's centre is the mean energy of the middle 80% of its filled states, over all its element's atoms, and its marks are the means around their 10% and 90% points. Its count includes its share of the bonds, so a formally empty shell has one too.", "Energies are from the valence-band top, and states are counted down to −12 eV, or −17 for Cm 6d, Si 3p and S 3p. A shell may have gaps between its marks, so its centre is a mean and needn't be a level. Weight in a distant band can pull a mark far out, and the centre too.", "In reality the 5f states of Cm are much changed by spin–orbit coupling and by correlation, which are left out, so their figures are only a rough guide.", "The shares of the highest filled and the lowest empty state are means over any states that are degenerate with them. Those within 0.3 eV can differ, since a flatter band nearby can outweigh that state.", "The rest of the states lies in shells that aren't named, such as most elements' outer s, or in no orbital, as between the atoms. Most metals' empty p shells aren't projected on, so their neighbours' counts and shares take in part of that weight.", "The d shell of Cm is wide enough to take in part of the neighbours' states, so its weight in the filled states can be too high.", "The remaining notes are on the crystal's structure and ground state.", "Nearly all the compounds of Cm from which the hull is built are copies of like elements' compounds, so a missing competing phase is likelier than usual.", "r²SCAN can choose the wrong magnetic order, or give one to a crystal that really has none."], "caution": "The crystal's structure or ground state is in some doubt; see the notes after the results.", "values": {"filled_shells": {"Ni 3d": {"electrons_per_atom": 8.5, "centre_eV": -2.04, "lower_mark_eV": -3.8, "upper_mark_eV": -0.6}, "Cm 6d": {"electrons_per_atom": 1.9, "centre_eV": null, "lower_mark_eV": null, "upper_mark_eV": -1.1}, "Cm 5f": {"electrons_per_atom": 7.1, "centre_eV": -2.51, "lower_mark_eV": -3.0, "upper_mark_eV": -1.8}, "Si 3p": {"electrons_per_atom": 2.2, "centre_eV": null, "lower_mark_eV": null, "upper_mark_eV": -3.0}, "S 3p": {"electrons_per_atom": 4.6, "centre_eV": -2.43, "lower_mark_eV": -4.7, "upper_mark_eV": -0.7}}, "shares_within_0.3_eV_of_the_valence_band_top_percent": {"S 3p": 76, "Ni 3d": 11, "Cm 5f": 6, "Cm 6d": 4, "the rest": 3}, "shares_within_0.3_eV_of_the_conduction_band_bottom_percent": {"Ni 3d": 61, "S 3p": 21, "Cm 6d": 8, "Cm 5f": 4, "the rest": 4}, "shares_of_the_highest_filled_state_percent": {"S 3p": 74, "Ni 3d": 14, "Cm 5f": 4, "Cm 6d": 4, "the rest": 3}, "shares_of_the_lowest_empty_state_percent": {"Ni 3d": 62, "S 3p": 19, "Cm 6d": 10, "Cm 5f": 3, "the rest": 6}}, "structure": {"cell": {"a": 10.019, "c": 5.701}, "sites": [["Ni", "1a", 0, 0, 0.0004], ["Cm", "3d", 0.1269, 0.3554, 0.727], ["Cm", "3d", 0.3563, 0.2306, 0.2276], ["Si", "1b", "1/3", "2/3", 0.138], ["Si", "1c", "2/3", "1/3", 0.6441], ["S", "1b", "1/3", "2/3", 0.5053], ["S", "1c", "2/3", "1/3", 0.0111], ["S", "3d", 0.0846, 0.242, 0.2336], ["S", "3d", 0.1092, 0.5853, 0.9947], ["S", "3d", 0.2408, 0.1537, 0.7636], ["S", "3d", 0.5222, 0.1094, 0.5002]], "relaxed_in": "r²SCAN", "starting_structure": "a guess, made by putting other elements into another crystal's structure, with its cell estimated from like compounds, by learned potentials and a fit to DFT's volumes"}, "ground_state": {"method": "r²SCAN", "program": "our DFT code", "energy_above_hull_meV_per_atom": 0, "magnetic_order": "antiferromagnetic"}, "notes_on_the_results": {"notes": ["Part of Cm 6d lies far down, among the s bands, which pull its lower mark down to −12.2 eV, and can pull its centre too, which comes out at −4.10 eV, so neither is given as a value.", "Part of Si 3p lies far down, among the s bands, which pull its lower mark down to −12.7 eV, and can pull its centre too, which comes out at −7.08 eV, so neither is given as a value.", "The remaining notes are on the crystal's structure and ground state.", "Without a U, the gap in r²SCAN of a compound with moments on an open d shell can be several times too narrow."]}, "run_times": {"this_property": ["Our DFT code, r²SCAN single point with density of states (46 atoms, 3×3×3 k-mesh, 245-point k-mesh for the density of states, spin-polarised): 9.2 min on 16 vCPUs (Intel Xeon)."]}}